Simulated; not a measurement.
{"reaction": "RhH(CO)3 + SiHCl3 → RhH2(SiCl3)(CO)3", "what": "Oxidative addition in the gas: the metal inserts into the Si–H bond of SiHCl3.", "about": "One reaction of two uncharged molecules in the gas. The first is a precursor for atomic layer or chemical vapour deposition, a fragment of one or the product of its earlier exchanges, and the other a co-reactant, etchant, by-product or radical that it may meet. Such reactions run where doses overlap, and are only analogues of those on a surface. The reaction was listed by rule, so the same pair may react faster in another way, and its molecules may never have been made. Each is taken as a monomer, though some, such as BH3 and many of Al's, dimerise. Formulas show which atoms are joined, and no multiple bonds.", "method": {"program": "PySCF 2.15.1, in Gaussian basis sets with density fitting. Elements beyond Kr have scalar-relativistic core potentials, and lighter ones no relativity.", "search": "The learned potential OrbMol-v2 searched each molecule's shapes, conformers and spins. It sought the path from random guesses with the bonds half made, and by drawing the free molecules together, and followed each saddle down on both sides. Isomers of one complex are taken to interconvert freely.", "structures": "The lowest few forms of each molecule and the lowest path's saddles were relaxed in ωB97X-D3(BJ), in def2-TZVP with def2-SVP on C and H. So were that path's intermediates, and the reactants' complex and the deepest one where the potential binds them by over 34 kJ/mol, in one whole spin. That functional also gave the harmonic vibrations (by finite differences), the dipoles, the Mayer bond orders and the Hirshfeld charges, whose free atoms are spherical, spin-restricted Hartree–Fock ones.", "energies": "Single points on those structures in def2-TZVPD, with no counterpoise correction. ωB97M-V is the main method, and each molecule has the spin that is lowest in it. Open shells are unrestricted, and so is a singlet saddle, pair's complex or molecule with a partly filled d shell, where ωB97X-D3(BJ) finds that lower. Those states were tested for stability only in that functional, from which the others start. The d⁰ molecules of Cr, Ru and Os were tested too, unless a doubt says otherwise, but are taken as open shells only where all four functionals prefer that by 8 kJ/mol or more, since exact exchange favours it. Other singlet molecules are restricted and untested. r²SCAN has no exact exchange, and usually puts barriers too low. Spin–orbit coupling is left out, but for the levels of free O, OH and halogen atoms, which are from separate first-order PBE0 runs in our DFT code.", "CCSD(T)": "On restricted Hartree–Fock orbitals with a frozen core, in def2-TZVPP, plus MP2's change on going to def2-QZVPP. It isn't extrapolated to a complete basis. Transition metals' outer s and p shells, and the d shells of Ga to Br and In to I, are correlated in these valence bases with no counterpoise correction, which overbinds their saddles and complexes (by up to 26 kJ/mol, or 39%, in a few tests in MP2).", "thermal_terms": "Ideal gases at 1 bar, of rigid rotors with unscaled harmonic vibrations, each in one conformer. The entropy of modes under about 100 cm⁻¹ is damped by Grimme's formula. All the methods share these terms.", "rates": "Transition-state theory from the free reactants over each saddle, with Eckart's tunnelling. That is in series with their meeting, as hard spheres 5 Å across, and with the products' parting, by detailed balance with such a meeting (or for a single product, with its falling apart at kT/h). They're forward rates, in the limit of high pressure, with any complex in a steady state. An error of 10 kJ/mol changes one eightfold at 300 °C. The shared entropies' error can be tenfold too, and isn't in the spread."}, "known_errors": ["Against measurements on small molecules, ωB97M-V missed three of our five marks. Its reaction enthalpies are off by 7 kJ/mol on average (8%) in 27 cases with no transition metal, which passed, and by 20 (24%) in 14 with one, which missed. Its 16 rates of abstraction are off threefold on average, which passed. Its 12 other rates are off twentyfold, and their changes between like cases by 106%, which missed. The worst are its only two of transition metals: Ti(NMe2)4 with NH3 is ten million times too slow, for no known reason, and Fe(CO)4 with H2, which changes spin, 20,000 times too fast. Its 20 activation energies are off by 7 kJ/mol (42%), which missed. In that order CCSD(T), which lacks that Ti case, is off by 6%, 16%, elevenfold, eightfold and 21%. Four more cases have no calculated rate. Nearly all the rates are of silanes and germanes, and none is of Mo, W, Ru, Rh or Ir, nor of an exchange between centres, a silylation, an addition to an oxo or a transfer of O.", "In 47 random cases with a rate, most of them small, a separate search from other random starts gave one over ten times higher in 1 (2%), by 300,000 times, and over ten times lower in 2.", "DFT refines only the potential's lowest saddle for a stage, unless that fails. "], "molecules": {"RhH(CO)3": {"spin": "singlet", "charges_e": ["Rh +0.07"], "dipole_D": 0.82, "symmetry_number": 2}, "SiHCl3": {"spin": "singlet", "reacting_bonds": ["Si–H 1.47 Å, order 0.94"], "charges_e": ["Si +0.35"], "dipole_D": 0.83, "symmetry_number": 3}, "RhH2(SiCl3)(CO)3": {"spin": "singlet", "reacting_bonds": ["Rh–Si 2.31 Å, order 0.88", "Rh–H 1.58 Å, order 0.79"], "charges_e": ["Rh +0.17"], "dipole_D": 4.82, "symmetry_number": 1}}, "the_parted_bond_in_the_product": "Si–H 2.40 Å, order 0.10", "reaction_enthalpy_at_298_K_kJ_mol": {"ωB97M-V": -81.1, "PW6B95-D3(BJ)": -59.1, "PBE0-D3(BJ)": -73.6, "r²SCAN-D4": -76.6, "CCSD(T)": -78.8, "range": "22.0 kJ/mol, 30% of their mean size", "signs": "agree"}, "of_which_zero_point_kJ_mol": 4.8, "reaction_entropy_at_298_K_J_mol_K": -175.7, "ωB97M-V_reaction_free_energy_at_1_bar_kJ_mol": {"100 °C": -14.8, "200 °C": 3.8, "300 °C": 22.2, "400 °C": 40.6}, "paths": [{"whole_spin": "singlet", "tries": 192, "path": "The lowest found. A lower one may exist.", "stages": [{"saddle_between": "the reactants' complex and the product, by descents in DFT", "imaginary_mode_cm-1": "18i", "enthalpy_over_the_free_reactants_at_298_K_kJ_mol": {"ωB97M-V": -11.5, "PW6B95-D3(BJ)": -7.9, "PBE0-D3(BJ)": -17.7, "r²SCAN-D4": -22.6, "CCSD(T)": -15.4, "range": "14.7 kJ/mol, 98% of their mean size", "signs": "agree"}, "of_which_zero_point_kJ_mol": 2.6, "entropy_at_298_K_J_mol_K": -175.6, "parting": ["Si–H 1.50 Å, order 0.78"], "forming": ["Rh–Si 3.03 Å, order 0.16", "Rh–H 1.89 Å, order 0.19"], "charge_on_the_first_reactants_atoms_e": 0.01, "structure_Å": "Rh 0.00 0.00 0.00; C 0.84 -1.19 -1.26; O 1.40 -1.91 -1.95; C -1.72 -0.95 0.12; O -2.68 -1.55 0.22; C 0.09 0.59 1.83; O 0.22 0.90 2.92; H 1.47 0.62 0.01; Cl -1.56 3.38 0.72; Si -1.44 2.44 -1.07; H -0.32 1.45 -1.17; Cl -3.24 1.60 -1.50; Cl -1.03 3.83 -2.49"}]}], "rates": {"°C": [100, 200, 300, 400], "log10_rate_constant_cm3_per_molecule_and_s": {"ωB97M-V": [-14.1, -14.4, -14.6, -14.8], "PW6B95-D3(BJ)": [-14.6, -14.8, -15.0, -15.0], "PBE0-D3(BJ)": [-13.3, -13.8, -14.1, -14.3], "r²SCAN-D4": [-12.6, -13.2, -13.6, -13.9], "CCSD(T)": [-13.6, -14.0, -14.3, -14.4], "range": [2.0, 1.6, 1.4, 1.1]}, "ωB97M-V_log10_chance_per_collision": [-4.5, -4.9, -5.1, -5.3], "ωB97M-V_limited_at_300_°C_by": "a saddle", "ωB97M-V_tunnelling_factor_at_the_highest_saddle": [1.0, 1.0, 1.0, 1.0]}, "doubts": ["A single product has to lose its energy in collisions, so at a reactor's low pressure the rate can be far lower, or the product may fall apart in another way.", "Some of these results are doubtful; see the notes after them."], "notes_on_the_results": {"doubts": ["Its highest saddle lies below the free reactants in electronic energy, where transition-state theory overstates the rate. No barrier was sought on the way into the complex before it."]}, "run_times": ["search over shapes, conformers and spins, with the learned potential OrbMol-v2, 3 runs (5 to 13 atoms): 15 to 75 s each on 4 vCPUs (AMD EPYC).", "ωB97X-D3(BJ) relaxations and vibrations, and single points in four functionals, in PySCF, 2 runs (8 to 13 atoms): 1,799 to 3,172 s each on 16 vCPUs (AMD EPYC, Intel Xeon).", "ωB97X-D3(BJ) relaxations and vibrations, and single points in four functionals, in PySCF (5 atoms): 83 s on 8 vCPUs (Intel Xeon).", "search for a reaction's path, with the learned potential OrbMol-v2, 2 runs (13 atoms): 284 to 655 s each on 16 vCPUs (AMD EPYC).", "ωB97X-D3(BJ) saddle search and vibrations, and single points in four functionals, in PySCF (13 atoms): 9,092 s on 16 vCPUs (AMD EPYC).", "CCSD(T) in a triple-zeta basis, and MP2 in that and a quadruple-zeta one, in PySCF, 2 runs (13 atoms): 5,720 to 7,980 s each on 32 vCPUs (AMD EPYC).", "CCSD(T) in a triple-zeta basis, and MP2 in that and a quadruple-zeta one, in PySCF (8 atoms): 935 s on 16 vCPUs (AMD EPYC).", "CCSD(T) in a triple-zeta basis, and MP2 in that and a quadruple-zeta one, in PySCF (5 atoms): 143 s on 4 vCPUs (AMD EPYC)."]}